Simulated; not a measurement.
{"formula": "K3Au3Cl8", "space_group": "C2/c", "property": "Bader charges", "method": {"name": "r²SCAN+rVV10, with Bader's analysis of the density", "program": "our DFT code", "known_error": "In our tests on over 100 crystals, our DFT code's and VASP's mean charges of an element differed by 0.01 e in the median, and by about 0.3 e at most, in perchlorates, where our DFT code's match a calculation with all the electrons."}, "notes": ["Sites are numbered by element in the order of the structure's list, and are given only where an element's atoms differ by 0.05 e or more.", "A Bader charge is not an oxidation state: in a salt it's usually smaller, and in an alloy it also counts how the atoms share the space.", "Our own script averages the atoms' charges, and gives any maximum of the density on a bond between two like atoms of a non-metal or metalloid to those atoms.", "The values leave out spin–orbit coupling."], "caution": "The crystal's structure or ground state is in some doubt; see the notes after the results.", "values": {"mean_charges_e": {"K": 0.88, "Au": 0.51, "Cl": -0.52}, "charges_of_unlike_sites_e": {"Au1": 0.75, "Au2": 0.4, "Cl1": -0.56, "Cl2": -0.5, "Cl3": -0.47, "Cl4": -0.56}, "mean_basin_volumes_Å3": {"K": 22.2, "Au": 21.6, "Cl": 29.6}}, "structure": {"cell": {"a": 11.429, "b": 7.386, "c": 17.683, "beta": 99.15}, "sites": [["K", "4e", 0, 0.0307, 0.25], ["K", "8f", 0.1825, 0.4889, 0.0789], ["Au", "4a", 0, 0, 0], ["Au", "8f", 0.1078, 0.489, 0.8048], ["Cl", "8f", 0.0222, 0.2753, 0.8735], ["Cl", "8f", 0.07, 0.2279, 0.4263], ["Cl", "8f", 0.1915, 0.0419, 0.0684], ["Cl", "8f", 0.2099, 0.3029, 0.2432]], "relaxed_in": "r²SCAN+rVV10", "starting_structure": "a guess, made by putting other elements into another crystal's structure, and relaxing or resizing it with learned potentials"}, "ground_state": {"method": "r²SCAN+rVV10", "program": "our DFT code", "energy_above_hull_meV_per_atom": 9, "magnetic_order": "none"}, "notes_on_the_results": {"notes": ["The remaining notes are on the crystal's structure and ground state.", "The ground state's band edges weren't searched for again with spin–orbit coupling, so its gap with that may be too wide.", "In r²SCAN+rVV10, a gap as narrow as this crystal's is often half the real one, or less."]}, "run_times": {"this_property": ["Our DFT code, r²SCAN+rVV10 single point with Bader charges (28 atoms, 64 k-points): 30 s on 16 vCPUs (Intel Xeon)."]}}